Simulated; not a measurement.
{"property": "energy of slip along a plane", "host": "GaN", "host_structure": "wurtzite", "slip": "slip by 1/3[1 -1 0 0] on (0 0 0 1), in the glide set", "condition": "10×10²⁰ free holes per cm³", "series": ["The slip by 1/3[1 -1 0 0] on (0 0 0 1), in the glide set in wurtzite GaN, by free carriers"], "definition": "It's the generalised stacking-fault energy: the excess over the perfect crystal, for each unit of area, as the crystal above a plane slips on that below. Its highest value is the unstable fault energy, and isn't a dislocation's Peierls barrier. On the straight path the atoms and the cell relax only along the normal. No atom relaxes along the vector, and the plane keeps its smallest cell, so a lower route may exist. Where the plane has unlike gaps between its layers of atoms, the curve is for one of them, which the structure shows. The carriers have a uniform background of opposite charge in place of dopants, in the neutral crystal's lattice. The smearing weakens their binding, and a deep level can draw only on the carriers of this short cell.", "method": "r²SCAN, with plane waves and PAW, in a leaning periodic cell of 16 atoms with no vacuum, and one slip plane in its 21 Å. The learned potential PET-MAD mapped 77 shifts, up to 0.6 Å to either side of the straight path, in the unstrained neutral crystal. It found no route over 4% lower, and r²SCAN's top fell by under 2% when it was shaken and freed sideways. The plane waves faded out smoothly about a cutoff of 510 eV, with Gaussian smearing of 0.1 eV, and energies are taken to zero width. It was relaxed on 12×12×1 k-points, and its energy is on 25×25×2. The DFT code's search for lower electronic states ran on each final structure, and included magnetic ones. HSE06, PBEsol and LDA repeated the highest points and the end as single points on r²SCAN's structures, at 480, 480 and 480 eV. The structures were scaled by 1.000 for PBEsol and 0.991 for LDA, which brings the pure host to that functional's own volume. HSE06 took the coarser mesh, and its energies add r²SCAN's change from that to the finer one. There is no spin–orbit coupling, and no vibration or temperature. Neighbours are listed out to 2.37 Å, or to 1.22 times the nearest one's distance if that is more.", "known_errors": "The energy of slip hasn't been checked against measurements. Cells half as long again moved six curves' tops by 0.3% on average. A search on a wider grid, with about four times the points, found no lower unbroken path for any of 20 curves drawn at random. The effect of strain or of carriers hasn't been checked against measurements.", "geometry_r2SCAN": {"vector_in_the_printed_cells_ang": [0.0, 1.838, 0.0], "its_length_ang": 1.838, "gap_between_the_atomic_planes_ang": 0.639}, "straight_path": {"highest_energy_mJ_per_m2": {"r2SCAN": 1757, "HSE06": 1734, "PBEsol": 1686, "LDA": 1801}, "agreement": "The methods agree on the sign. They span 115, or 7% of their mean size.", "its_share_of_the_vector": 0.5, "steepest_slope_r2SCAN_GPa": 30.63, "curve_r2SCAN": {"share_of_the_vector": [0.1, 0.2, 0.3, 0.4, 0.5, 0.6, 0.7, 0.8, 0.9, 1.0], "energy_mJ_per_m2": [292, 837, 1329, 1647, 1757, 1660, 1354, 873, 339, 51.9], "restoring_stress_GPa": [26.76, 29.99, 22.72, 11.71, 0.34, -11.02, -22.06, -29.36, -26.29, 0.0], "expansion_along_the_normal_ang": [0.03, 0.08, 0.14, 0.17, 0.18, 0.17, 0.14, 0.09, 0.04, 0.01], "largest_moment_muB": [0.0, 0.0, 0.0, 0.09, 0.11, 0.09, 0.0, 0.0, 0.0, 0.0], "shortest_distance_across_the_plane_ang": ["N–Ga 1.88", "N–Ga 1.84", "N–Ga 1.82", "N–Ga 1.82", "N–Ga 1.81", "N–Ga 1.82", "N–Ga 1.83", "N–Ga 1.85", "N–Ga 1.88", "N–Ga 1.95"]}, "at_the_highest_point_r2SCAN": {"on_the_coarser_mesh_mJ_per_m2": 1760, "nearest_inequivalent_atoms": [{"element": "N", "height_ang": -3.0, "neighbours_ang": "3 Ga at 1.944, 1 Ga at 1.955", "bader_charge_e": -1.64, "moment_muB": 0.01}, {"element": "Ga", "height_ang": -2.36, "neighbours_ang": "1 N at 1.930, 3 N at 1.944", "bader_charge_e": 1.69, "moment_muB": 0.0}, {"element": "N", "height_ang": -0.43, "neighbours_ang": "2 Ga at 1.813, 1 Ga at 1.930", "bader_charge_e": -1.57, "moment_muB": 0.11}, {"element": "Ga", "height_ang": 0.43, "neighbours_ang": "2 N at 1.813, 1 N at 1.916", "bader_charge_e": 1.61, "moment_muB": -0.0}, {"element": "N", "height_ang": 2.35, "neighbours_ang": "1 Ga at 1.916, 3 Ga at 1.957", "bader_charge_e": -1.65, "moment_muB": -0.0}, {"element": "Ga", "height_ang": 3.02, "neighbours_ang": "1 N at 1.927, 3 N at 1.957", "bader_charge_e": 1.67, "moment_muB": -0.0}], "cell_ang": [[3.184, 0.0, 0.0], [1.592, 2.757, 0.0], [0.0, 0.919, 20.921]], "atoms_ang": ["Ga 1.592 0.919 0.307", "N 1.592 0.919 2.255", "Ga 3.184 1.838 2.896", "N 3.184 1.838 4.848", "Ga 1.592 0.919 5.485", "N 1.592 0.919 7.440", "Ga 3.184 1.838 8.074", "N 3.184 1.838 10.004", "Ga 1.592 1.838 10.872", "N 1.592 1.838 12.788", "Ga 3.184 2.757 13.460", "N 3.184 2.757 15.387", "Ga 1.592 1.838 16.051", "N 1.592 1.838 17.986", "Ga 3.184 2.757 18.639", "N 3.184 2.757 20.582"]}}, "energy_at_the_straight_path's_end_mJ_per_m2": {"r2SCAN": 51.9, "HSE06": 70.5, "PBEsol": 43.0, "LDA": 39.9}, "perfect_crystal_r2SCAN": {"space_group": "P6_3mc (186)", "unstrained_cell_to_which_the_indices_refer": {"a_ang": 3.184, "b_ang": 3.184, "c_ang": 5.184, "alpha": 90.0, "beta": 90.0, "gamma": 120.0}, "bulk_modulus_at_fixed_shape_and_sites_GPa": 197, "unstrained_gap_eV": 2.37, "atoms": [{"element": "Ga", "neighbours_ang": "3 N at 1.946, 1 N at 1.953", "bader_charge_e": 1.67}, {"element": "N", "neighbours_ang": "3 Ga at 1.946, 1 Ga at 1.953", "bader_charge_e": -1.65}]}, "run_times": ["r²SCAN relaxation of the perfect crystal, in the DFT code (4 atoms): 12 s on 8 vCPUs (AMD EPYC).", "a search of paths of slip on the learned potential PET-MAD (12 atoms): 25 s on 16 vCPUs (AMD EPYC).", "r²SCAN single points of the perfect crystal, in the DFT code (16 atoms): 40 s on 8 vCPUs (AMD EPYC).", "r²SCAN relaxations and single points along a slip, in the DFT code, 2 runs (16 atoms): 214 to 1,085 s each on 16 vCPUs (AMD EPYC).", "HSE06 single points on r²SCAN's structures, in the DFT code (16 atoms): 215 s on 16 vCPUs (AMD EPYC).", "PBEsol search for the perfect crystal's volume, in the DFT code (4 atoms): 4 s on 8 vCPUs (AMD EPYC).", "PBEsol single points on r²SCAN's structures, in the DFT code (16 atoms): 75 s on 16 vCPUs (AMD EPYC).", "LDA search for the perfect crystal's volume, in the DFT code (4 atoms): 4 s on 8 vCPUs (AMD EPYC).", "LDA single points on r²SCAN's structures, in the DFT code (16 atoms): 69 s on 16 vCPUs (AMD EPYC)."]}